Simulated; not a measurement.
{"property": "how strain changes a point defect's energies", "host": "α-Al2O3", "formula": "Al2O3", "defect": "Hf on a site of Al paired with a vacancy of Al", "symbol": "Hf_Al–v_Al", "method": "Plane-wave PAW DFT, in a supercell of 190 sites with one k-point away from Γ, Gaussian smearing of 0.01 eV and no symmetry, at 0 K and without vibrations, dispersion or spin–orbit coupling. Each charge starts from its own lowest site, structure and spin, which a search of many sites, rebonded shapes and random moves had found in r²SCAN and HSE06, without strain and with an older build. HSE06 relaxed the atoms to 0.005 eV/Å without strain, and to 0.01 at each strain of the series. DD-r²SCAN and r²SCAN each moved the atoms again, without strain. Each method has its own lattice and elastic constants, and its cutoff's middle is 510 eV in HSE06, 570 eV in DD-r²SCAN and 570 eV in r²SCAN. DD-r²SCAN is a dielectric-dependent global hybrid on r²SCAN, whose 32.2% of exact exchange is the inverse of r²SCAN's optical permittivity. G₀W₀ gives only the slope of the host's gap, on r²SCAN's orbitals and lattice and among 4×4×4 k-points. Each relaxed cell was searched for lower electronic states, with an open shell's net spin held. A strained one starts from the unstrained structure and magnetic order, so another form may come lower under strain. Dipoles come from the stress less the perfect supercell's, averaged over the defect's own symmetry. Charged formation energies have Kumagai and Oba's correction, with r²SCAN's static permittivity and its slope in the strain. Their dipoles take the band edge's own slope, in place of the program's estimated offset.", "known_error": "Against measurements, and as a share of their mean size, HSE06 missed the volumes of 12 dopants in Si, Ge, GaAs and diamond by 20% on average, the pressure shifts of 16 levels in Si, Ge, GaAs and InP by 19%, and the traceless dipoles of 6 defects in Si and diamond by 26%, with every clear sign right. Most of those levels' shifts are largely the band's own. No other host was checked, and so no oxide or nitride.", "definitions": "Strain and stress are positive in tension. The conventional cell's a lies along x and its b in the plane of x and y, and tensors are listed as xx, yy, zz, yz, xz and xy. The elastic dipole is minus the formation energy's slope in the strain, with the atoms' chemical potentials fixed. The relaxation volume is that energy's slope in the pressure, where 1 Å³ is 6.24 meV/GPa. It's the crystal's change of volume at a fixed number of sites. An atom's listed neighbours are only its nearest, and may leave out bonds that are over about a tenth longer. So these volumes and the series leave out the new site that a vacancy's atom may take elsewhere, which its formation volume and enthalpy would include. A charged defect's values depend on where its electrons go, and have the Fermi level tied to the valence band's top unless they name the conduction band. Where a strain splits either edge, dipoles and slopes take its mean, while the series takes the highest valence state and the lowest conduction one. Under biaxial strain the crystal is a film on the named plane with a free face, and under uniaxial stress a bar along the named direction with free sides, both by linear elasticity. Slopes are for the printed orientation under each equivalent plane or direction. The series takes at each sign the one that lowers the energy most, as if the defect could turn. Each charge is oriented and turned by itself, so the difference of two charges' printed slopes needn't be a level's. The values hold only for the printed form and its copies under the host's symmetry. Any form on an unlike site or along an unlike bond wasn't strained, though it can lie close in energy and have slopes of the other sign.", "notes": ["By the search it can also take the charge -3, +1 and +2, at which it wasn't strained.", "All the methods share a supercell and k-point that needn't have the host's symmetry. Where an unpaired electron has nearly equal orbitals to choose from, that can pick one or turn the dipole."], "host_crystal": {"space_group": "R-3c", "a_b_c_Å": {"HSE06": [4.753, 4.753, 12.98], "DD-r²SCAN": [4.719, 4.719, 12.89], "r²SCAN": [4.759, 4.759, 12.996]}, "volume_per_atom_Å3": {"HSE06": 8.46, "DD-r²SCAN": 8.29, "r²SCAN": 8.5}, "bulk_modulus_GPa": {"HSE06": 258, "DD-r²SCAN": 277, "r²SCAN": 255}, "elastic_constants_in_HSE06_GPa": {"C11": 500, "C12": 166, "C13": 121, "C14": 21, "C24": -21, "C33": 503, "C44": 150, "C56": 21, "C66": 167}, "band_gap_eV": {"HSE06": 8.17, "DD-r²SCAN": 10.51, "r²SCAN": 7.15}, "gap_under_pressure_meV_per_GPa": {"HSE06": 51.3, "DD-r²SCAN": 50.2, "r²SCAN": 49.6, "G₀W₀": 56.8}, "dipole_to_add_per_unit_charge_for_the_conduction_band_in_HSE06_eV": [17.6, 17.6, 5.3, 0.0, 0.0, 0.0]}, "states": [{"charge": 0, "net_spin_μB": 2, "structure_in_HSE06": {"point_group_within_0.04_Å": "1", "in_words": "One Hf has 6 O at 1.90 to 2.25 Å, and lies 0.30 Å from a site of Al, which in the perfect crystal has 6 neighbours at a mean 1.91 Å. A site of Al, which in the perfect crystal has 6 neighbours at a mean 1.91 Å, is empty, with 6 O at 1.98 to 2.12 Å from its middle. The largest moments, in μB, are 0.73 on O and 0.73 on O.", "nearest_atoms_Å": ["Hf 0.02 -1.22 0.26", "O -0.95 0.09 1.23", "O 0.74 -0.28 -1.30", "O 1.78 -1.65 1.11", "O 1.48 1.14 1.15", "O 1.02 2.77 -1.12", "O -1.89 1.33 -1.11", "O -1.53 -1.54 -1.16", "O -0.77 2.60 1.18", "O -0.97 -2.92 1.08", "O 0.76 -2.82 -1.15"]}, "Bader_charges_and_volumes_in_HSE06": "Hf +2.73 e and 9.5 Å³; the perfect host's Al +2.59 e and 3.1 Å³; the perfect host's O -1.72 e and 12.0 Å³", "elastic_dipole_eV": {"HSE06": [19.1, 16.2, 27.0, 2.5, -2.0, -4.0], "DD-r²SCAN": [20.7, 16.8, 28.1, 2.8, -1.8, -4.6], "r²SCAN": [17.8, 14.5, 25.4, 2.2, -2.1, -3.9]}, "relaxation_volume_Å3": {"HSE06": 13.0, "DD-r²SCAN": 12.8, "r²SCAN": 12.2}, "slopes_of_the_formation_energy": {"meV_per_%_of_biaxial_strain": {"(0 0 1)": {"HSE06": -223, "DD-r²SCAN": -240, "r²SCAN": -203}}, "meV_per_%_of_strain_under_uniaxial_stress": {"[1 0 0]": {"HSE06": -92, "DD-r²SCAN": -105, "r²SCAN": -89}, "[0 1 0]": {"HSE06": -113, "DD-r²SCAN": -123, "r²SCAN": -103}, "[1 1 0]": {"HSE06": -30, "DD-r²SCAN": -26, "r²SCAN": -23}}}}, {"charge": -1, "net_spin_μB": 1, "structure_in_HSE06": {"point_group_within_0.04_Å": "1", "in_words": "One Hf has 6 O at 1.88 to 2.24 Å, and lies 0.28 Å from a site of Al, which in the perfect crystal has 6 neighbours at a mean 1.91 Å. One Al lies between the sites, with 6 O at 1.88 to 1.93 Å. A site of Al, which in the perfect crystal has 6 neighbours at a mean 1.91 Å, is empty, with 6 O at 1.91 to 2.13 Å from its middle. A site of Al, which in the perfect crystal has 6 neighbours at a mean 1.91 Å, is empty, with 3 O at 1.88 to 1.91 Å and 3 O at 2.09 to 2.17 Å from its middle. The largest moments, in μB, are 0.74 on O.", "nearest_atoms_Å": ["Hf 1.60 0.95 1.86", "Al -0.55 -0.33 -0.68", "O -1.47 -1.69 -1.59", "O -1.29 1.17 -1.63", "O 1.12 -0.43 -1.60", "O 0.94 -0.54 2.82", "O 0.34 1.05 0.26", "O -2.16 -0.19 0.36", "O 0.19 -1.78 0.35", "O 1.06 2.68 2.69", "O -1.18 1.02 2.73", "O 0.22 -1.63 -3.95", "O 3.54 0.94 2.67", "O 0.22 1.00 -3.97", "O 2.63 -0.23 0.46", "O -1.33 -1.65 2.78", "O -2.12 -0.34 -3.98", "O 2.56 2.37 0.43"]}, "Bader_charges_and_volumes_in_HSE06": "Hf +2.74 e and 9.4 Å³; Al +2.59 e and 3.2 Å³", "elastic_dipole_eV": {"HSE06": [15.3, 25.8, 22.7, -3.5, -2.2, 0.0], "DD-r²SCAN": [16.2, 27.3, 24.0, -4.1, -2.1, 0.0], "r²SCAN": [13.6, 24.3, 21.5, -2.9, -1.5, -0.2]}, "relaxation_volume_Å3": {"HSE06": 13.2, "DD-r²SCAN": 13.0, "r²SCAN": 12.4}, "relaxation_volume_with_the_Fermi_level_at_the_conduction_band_Å3": {"HSE06": 5.0, "DD-r²SCAN": 5.0, "r²SCAN": 4.5}, "slopes_of_the_formation_energy": {"meV_per_%_of_biaxial_strain": {"(0 0 1)": {"HSE06": -301, "DD-r²SCAN": -318, "r²SCAN": -278}}, "meV_per_%_of_strain_under_uniaxial_stress": {"[1 0 0]": {"HSE06": -44, "DD-r²SCAN": -48, "r²SCAN": -34}, "[0 1 0]": {"HSE06": -133, "DD-r²SCAN": -141, "r²SCAN": -129}, "[1 1 0]": {"HSE06": -139, "DD-r²SCAN": -148, "r²SCAN": -131}}}}, {"charge": -2, "net_spin_μB": 0, "structure_in_HSE06": {"point_group_within_0.1_Å": "1", "in_words": "One Hf has 6 O at 1.88 to 2.24 Å, and lies 0.28 Å from a site of Al, which in the perfect crystal has 6 neighbours at a mean 1.91 Å. One Al lies between the sites, with 6 O at 1.87 to 1.94 Å. A site of Al, which in the perfect crystal has 6 neighbours at a mean 1.91 Å, is empty, with 6 O at 1.91 to 2.13 Å from its middle. A site of Al, which in the perfect crystal has 6 neighbours at a mean 1.91 Å, is empty, with 3 O at 1.90 to 1.91 Å and 3 O at 2.10 to 2.11 Å from its middle.", "nearest_atoms_Å": ["Hf 0.02 -1.86 1.86", "Al -0.01 0.64 -0.68", "O -0.74 2.10 -1.58", "O -0.94 -0.55 2.82", "O 0.74 -0.83 0.27", "O -0.93 -0.76 -1.59", "O -1.64 0.71 0.36", "O 0.92 1.97 0.35", "O 1.67 0.51 -1.60", "O 1.79 -2.26 2.69", "O 1.48 0.51 2.73", "O -0.95 -3.53 2.67", "O -1.52 -2.16 0.47", "O 0.76 -0.73 -3.95", "O -1.55 0.62 -3.94", "O 0.78 1.94 -3.94", "O -0.76 1.97 2.78", "O 0.77 -3.41 0.43"]}, "Bader_charges_and_volumes_in_HSE06": "Hf +2.74 e and 9.4 Å³; Al +2.59 e and 3.2 Å³", "elastic_dipole_eV": {"HSE06": [26.9, 22.1, 19.1, 1.4, -1.9, -3.4], "DD-r²SCAN": [28.4, 23.1, 20.1, 1.4, -2.1, -3.7], "r²SCAN": [26.1, 21.2, 17.9, 1.4, -1.9, -3.5]}, "relaxation_volume_Å3": {"HSE06": 14.1, "DD-r²SCAN": 13.7, "r²SCAN": 13.6}, "relaxation_volume_with_the_Fermi_level_at_the_conduction_band_Å3": {"HSE06": -2.4, "DD-r²SCAN": -2.4, "r²SCAN": -2.3}, "slopes_of_the_formation_energy": {"meV_per_%_of_biaxial_strain": {"(0 0 1)": {"HSE06": -398, "DD-r²SCAN": -418, "r²SCAN": -389}}, "meV_per_%_of_strain_under_uniaxial_stress": {"[1 0 0]": {"HSE06": -168, "DD-r²SCAN": -179, "r²SCAN": -166}, "[0 1 0]": {"HSE06": -160, "DD-r²SCAN": -169, "r²SCAN": -159}, "[1 1 0]": {"HSE06": -90, "DD-r²SCAN": -93, "r²SCAN": -87}}}}], "levels": [{"transition": "(0/-1)", "above_the_valence_band_eV": {"HSE06": 1.55, "DD-r²SCAN": 2.64, "r²SCAN": 0.84}, "growth_of_its_distance_from_the_valence_band_meV_per_GPa": {"HSE06": 1, "DD-r²SCAN": 2, "r²SCAN": 2}, "growth_of_its_distance_from_the_conduction_band_meV_per_GPa": {"HSE06": 50, "DD-r²SCAN": 49, "r²SCAN": 48}}, {"transition": "(-1/-2)", "above_the_valence_band_eV": {"HSE06": 1.6, "DD-r²SCAN": 2.7, "r²SCAN": 0.96}, "growth_of_its_distance_from_the_valence_band_meV_per_GPa": {"HSE06": 5, "DD-r²SCAN": 4, "r²SCAN": 7}, "growth_of_its_distance_from_the_conduction_band_meV_per_GPa": {"HSE06": 46, "DD-r²SCAN": 46, "r²SCAN": 43}}], "agreement_of_the_methods": "Each of the defect's volumes and slopes has 3 methods. Of the 20 that aren't close to zero, they agree on every sign, and their range is a median 8% of the largest size. They agree on the order of the charges' volumes.", "series_in_HSE06": {"hydrostatic_pressure": {"volume_change_%": [-1.5, 0.0, 1.5], "pressure_GPa": [3.99, 0.0, -3.74], "band_gap_eV": [8.369, 8.17, 7.973], "charge_0": {"change_in_formation_energy_meV": [312, 0, -317], "mean_distance_from_Hf_to_its_4_nearest_O_Å": [1.989, 1.995, 2.001], "mean_distance_from_an_empty_site_of_Al_to_its_neighbours_Å": [2.039, 2.061, 2.083]}, "charge_-1": {"change_in_formation_energy_meV": [316, 0, -323], "mean_distance_from_Hf_to_its_5_nearest_O_Å": [2.016, 2.023, 2.03], "mean_distance_from_an_empty_site_of_Al_to_its_neighbours_less_any_that_has_left_its_site_Å": [1.989, 2.005, 2.021]}, "charge_-2": {"change_in_formation_energy_meV": [334, 0, -340], "mean_distance_from_Hf_to_its_5_nearest_O_Å": [2.015, 2.022, 2.029], "mean_distance_from_an_empty_site_of_Al_to_its_neighbours_less_any_that_has_left_its_site_Å": [1.99, 2.005, 2.021]}, "(0/-1)_above_the_valence_band_eV": [1.552, 1.548, 1.543], "(-1/-2)_above_the_valence_band_eV": [1.618, 1.599, 1.582]}, "biaxial_strain_on_(0 0 1)": {"strain_%": [-2.0, -1.0, 0.0, 1.0, 2.0], "stress_GPa": [-13.01, -6.29, 0.0, 5.88, 11.37], "volume_change_per_unit_strain": 1.52, "band_gap_eV": [8.594, 8.408, 8.17, 7.843, 7.519], "rise_of_the_valence_top_beyond_its_mean_slope_meV": [222, 88, 0, -2, -6], "charge_0": {"change_in_formation_energy_meV": [347, 199, 0, -244, -526], "mean_distance_from_Hf_to_its_4_nearest_O_Å": [1.981, 1.988, 1.995, 2.002, 2.01], "mean_distance_from_an_empty_site_of_Al_to_its_neighbours_Å": [2.019, 2.04, 2.061, 2.082, 2.102]}, "charge_-1": {"change_in_formation_energy_meV": [300, 193, 0, -314, -655], "mean_distance_from_Hf_to_its_5_nearest_O_Å": [2.011, 2.017, 2.023, 2.03, 2.038], "mean_distance_from_an_empty_site_of_Al_to_its_neighbours_less_any_that_has_left_its_site_Å": [1.979, 1.992, 2.005, 2.018, 2.032]}, "charge_-2": {"change_in_formation_energy_meV": [277, 203, 0, -405, -830], "mean_distance_from_Hf_to_its_5_nearest_O_Å": [2.01, 2.015, 2.022, 2.029, 2.036], "mean_distance_from_an_empty_site_of_Al_to_its_neighbours_less_any_that_has_left_its_site_Å": [1.98, 1.993, 2.005, 2.018, 2.031]}, "(0/-1)_above_the_valence_band_eV": [1.502, 1.542, 1.548, 1.478, 1.42], "(-1/-2)_above_the_valence_band_eV": [1.576, 1.609, 1.599, 1.508, 1.424]}, "uniaxial_stress_along_[1 0 0]_unless_another_is_named": {"strain_%": [-1.0, 0.0, 1.0], "stress_GPa": [-4.3, 0.0, 4.23], "volume_change_per_unit_strain": 0.53, "band_gap_eV": [8.242, 8.17, 8.053], "rise_of_the_valence_top_beyond_its_mean_slope_meV": [40, 0, 0], "charge_0": {"direction": ["[1 1 0]", null, "[0 1 0]"], "change_in_formation_energy_meV": [20, 0, -120], "mean_distance_from_Hf_to_its_4_nearest_O_Å": [1.995, 1.995, 1.998], "mean_distance_from_an_empty_site_of_Al_to_its_neighbours_Å": [2.052, 2.061, 2.067]}, "charge_-1": {"direction": ["[1 0 0]", null, "[1 1 0]"], "change_in_formation_energy_meV": [-5, 0, -142], "mean_distance_from_Hf_to_its_5_nearest_O_Å": [2.023, 2.023, 2.025], "mean_distance_from_an_empty_site_of_Al_to_its_neighbours_less_any_that_has_left_its_site_Å": [2.0, 2.005, 2.01]}, "charge_-2": {"direction": ["[1 1 0]", null, "[1 0 0]"], "change_in_formation_energy_meV": [1, 0, -172], "mean_distance_from_Hf_to_its_5_nearest_O_Å": [2.021, 2.022, 2.026], "mean_distance_from_an_empty_site_of_Al_to_its_neighbours_less_any_that_has_left_its_site_Å": [2.0, 2.005, 2.01]}, "(0/-1)_above_the_valence_band_eV": [1.523, 1.548, 1.526], "(-1/-2)_above_the_valence_band_eV": [1.606, 1.599, 1.569]}}, "run_times": ["HSE06 relaxation and search for lower states of the perfect supercell, in the DFT code (190 atoms): 35 s on one H200.", "HSE06 relaxation and search for lower states, in the DFT code, 3 runs (189 atoms): 28 to 35 s each on one H100.", "HSE06 relaxations and searches for lower states under strain of the perfect supercell, in the DFT code (190 atoms): 43 s on one H100.", "HSE06 relaxations and searches for lower states under strain of the perfect supercell, in the DFT code, 4 runs (190 atoms): 38 to 74 s each on one H200.", "HSE06 relaxations and searches for lower states under strain, in the DFT code, 3 runs (189 atoms): 161 to 196 s each on one H100.", "DD-r²SCAN relaxation and search for lower states of the perfect supercell, in the DFT code (190 atoms): 36 s on one H200.", "DD-r²SCAN relaxation and search for lower states, in the DFT code, 3 runs (189 atoms): 38 to 53 s each on one H100.", "r²SCAN relaxation and search for lower states of the perfect supercell, in the DFT code (190 atoms): 118 s on 8 vCPUs (AMD EPYC).", "r²SCAN relaxation and search for lower states, in the DFT code, 3 runs (189 atoms): 219 to 457 s each on 8 vCPUs (AMD EPYC 9755)."]}